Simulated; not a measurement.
{"formula": "Y7IrBr12", "space_group": "R-3", "property": "Bader charges", "method": {"name": "r²SCAN+rVV10, with Bader's analysis of the density", "program": "our DFT code", "known_error": "In our tests on over 100 crystals, our DFT code's and VASP's mean charges of an element differed by 0.01 e in the median, and by about 0.3 e at most, in perchlorates, where our DFT code's match a calculation with all the electrons."}, "notes": ["Sites are numbered by element in the order of the structure's list, and are given only where an element's atoms differ by 0.05 e or more.", "A Bader charge is not an oxidation state: in a salt it's usually smaller, and in an alloy it also counts how the atoms share the space.", "Our own script averages the atoms' charges, and gives any maximum of the density on a bond between two like atoms of a non-metal or metalloid to those atoms.", "The values leave out spin–orbit coupling.", "The remaining notes are on the crystal's structure and ground state.", "The ground state's two gaps alone don't show whether spin–orbit coupling has inverted the bands."], "caution": "The crystal's structure or ground state is in some doubt; see the notes after the results.", "structure": {"cell": {"a": 14.585, "c": 10.135}, "sites": [["Y", "3a", 0, 0, 0], ["Y", "18f", 0.0448, 0.1675, 0.3516], ["Ir", "3b", 0, 0, 0.5], ["Br", "18f", 0.018, 0.5871, 0.1596], ["Br", "18f", 0.0485, 0.1776, 0.8429]], "relaxed_in": "r²SCAN+rVV10", "starting_structure": "a guess, made by putting other elements into a known structure and scaling its cell"}, "values": {"mean_charges_e": {"Y": 1.81, "Ir": -3.49, "Br": -0.77}, "charges_of_unlike_sites_e": {"Y1": 2.03, "Y2": 1.78}, "mean_basin_volumes_Å3": {"Y": 16.1, "Ir": 39.9, "Br": 38.6}}, "ground_state": {"method": "r²SCAN+rVV10", "program": "our DFT code", "energy_above_hull_meV_per_atom": 3, "magnetic_order": "none"}, "notes_on_the_results": {"notes": ["The remaining notes are on the crystal's structure and ground state.", "In r²SCAN+rVV10, a gap as narrow as this crystal's is often half the real one, or less."]}, "run_times": {"this_property": ["Our DFT code, r²SCAN+rVV10 single point with Bader charges (20 atoms, 4×4×4 k-mesh): 19 s on 16 vCPUs (Intel Xeon)."]}}